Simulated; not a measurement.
{"property": "segregation of a dopant, solute or vacancy to a planar fault", "host": "Mo", "host_structure": "bcc", "fault": "top of the slip by 1/2[1 -1 1] on (1 1 0)", "guest": "Ag on a site of Mo", "series": ["Guests on sites of Mo at the top of the slip by 1/2[1 -1 1] on (1 1 0) in bcc Mo"], "definition": "A segregation energy is that of the cell with the guest at a site, less that with it at the reference, 10.1 Å from the fault's middle. A negative one means that the fault binds the guest. The crystal has slipped by 0.50 of the vector, where its energy is highest, so a negative one lowers the barrier to slip.", "method": "r²SCAN, with plane waves and PAW, in a fixed periodic cell of 120 sites, in which the faults lie 22 Å apart and the guest 8.9 Å from its images. The learned potential PET-MAD, which knows no charge, relaxed 15 starts, with the guest or its neighbours pushed off each site. r²SCAN relaxed every atom, from each ideal site, keeping each start's symmetry, with each atomic plane's centre held sideways. The plane waves faded out smoothly about a cutoff of 450 eV, with Gaussian smearing of 0.2 eV, and energies are taken to zero width. It was relaxed on 4×3×1 k-points, and its energy is on 7×6×2 (generalised). The DFT code's search for lower electronic states ran on each final structure, on the coarser mesh, and included magnetic ones. PBEsol and RPBE repeated the main sites as single points on r²SCAN's structures, at 330 and 330 eV. The structures were scaled by 0.993 for PBEsol and 1.008 for RPBE, which brings the pure host to that functional's own volume. There is no spin–orbit coupling, and no vibration or temperature. Neighbours are listed out to 3.33 Å, or to 1.22 times the nearest one's distance if that is more.", "known_errors": "These segregation energies haven't been checked against measurements. Wider or longer cells, or denser k-meshes, moved the energies of ten substitutional solutes in nonmagnetic elemental metals by 0.005 eV (5%) on average, and at most by 0.02. Larger cells weren't tried in compounds. A search with three times the starts and no symmetry changed one of 13 cases drawn at random, none of them an interstitial, by over 0.01 eV. That was Ni in TiN, by 0.06, which can leave its site in several directions. A metal's expansion is an estimate, corrected by the finer mesh's stress and a guessed stiffness, and can differ by 0.05 Å from its relaxed structure's.", "segregation_energy_on_the_site_nearest_the_fault's_middle_eV": {"r2SCAN": -0.884, "PBEsol": -0.822, "RPBE": -0.802}, "agreement": "The methods agree on the sign. They span 0.082, or 10% of their mean size.", "sites": [{"height_ang": -1.21, "segregation_energy_eV": {"r2SCAN": -0.884, "PBEsol": -0.822, "RPBE": -0.802}, "r2SCAN": {"without_the_guest": {"neighbours_ang": "2 Mo at 2.723, 4 Mo at 2.729, 2 Mo at 2.787, 2 Mo at 3.145, 2 Mo at 3.151", "bader_charge_e": -0.01}, "neighbours_ang": "4 Mo at 2.774, 2 Mo at 2.787, 2 Mo at 2.836, 2 Mo at 3.100, 2 Mo at 3.108", "move_off_the_site_ang": 0.01, "bader_charge_e": -0.62, "segregation_on_the_coarser_mesh_eV": -0.892}}, {"height_ang": -3.44, "segregation_energy_eV": {"r2SCAN": -0.114, "PBEsol": -0.079, "RPBE": -0.078}, "r2SCAN": {"without_the_guest": {"neighbours_ang": "4 Mo at 2.723, 4 Mo at 2.729, 4 Mo at 3.146, 2 Mo at 3.151", "bader_charge_e": 0.0}, "neighbours_ang": "2 Mo at 2.785, 2 Mo at 2.792, 2 Mo at 2.796, 2 Mo at 2.806, 2 Mo at 3.053, 2 Mo at 3.119, 2 Mo at 3.136", "move_off_the_site_ang": 0.04, "bader_charge_e": -0.62, "segregation_on_the_coarser_mesh_eV": -0.121}}, {"height_ang": -5.66, "segregation_energy_eV": {"r2SCAN": 0.05}, "r2SCAN": {"without_the_guest": {"neighbours_ang": "2 Mo at 2.723, 6 Mo at 2.729, 2 Mo at 3.146, 4 Mo at 3.152", "bader_charge_e": 0.0}, "neighbours_ang": "6 Mo at 2.789, 2 Mo at 2.796, 4 Mo at 3.108, 2 Mo at 3.120", "move_off_the_site_ang": 0.01, "bader_charge_e": -0.61, "segregation_on_the_coarser_mesh_eV": 0.047}}, {"height_ang": -7.89, "segregation_energy_eV": {"r2SCAN": 0.011}, "r2SCAN": {"without_the_guest": {"neighbours_ang": "8 Mo at 2.729, 6 Mo at 3.151", "bader_charge_e": 0.0}, "neighbours_ang": "4 Mo at 2.789, 4 Mo at 2.794, 4 Mo at 3.112, 2 Mo at 3.117", "move_off_the_site_ang": 0.0, "bader_charge_e": -0.61, "segregation_on_the_coarser_mesh_eV": 0.0}}, {"height_ang": -10.11, "role": "the reference", "stands_at_eV": 0.0, "r2SCAN": {"without_the_guest": {"neighbours_ang": "8 Mo at 2.729, 6 Mo at 3.151", "bader_charge_e": 0.0}, "neighbours_ang": "6 Mo at 2.791, 2 Mo at 2.795, 4 Mo at 3.112, 2 Mo at 3.119", "move_off_the_site_ang": 0.0, "bader_charge_e": -0.61}}], "change_in_the_fault's_energy_for_each_percent_of_those_sites_mJ_per_m2": {"about": "It's an estimate for dilute guests spread at random, with no segregation. One part sums the energies on the 6 atomic planes of Mo nearest the fault, and is uncertain by about 1.5, from the reference alone. The other is from the fault's own stress, as each per cent changes the lattice by +0.026%, taken as alike along all axes.", "r2SCAN": -42.7, "its_parts": {"from_the_sites": -43.3, "from_the_lattice": 0.6}}, "relaxation_volume_at_the_reference_from_the_cell's_pressure_r2SCAN_ang3": 1.2, "clean_fault_r2SCAN": {"energy_mJ_per_m2": 1555, "expansion_along_the_normal_ang": 0.18, "volume_for_each_site_ang3": 15.77}, "perfect_crystal_r2SCAN": {"space_group": "Im-3m (229)", "unstrained_cell_to_which_the_indices_refer": {"a_ang": 3.151, "b_ang": 3.151, "c_ang": 3.151, "alpha": 90.0, "beta": 90.0, "gamma": 90.0}, "bulk_modulus_at_fixed_shape_and_sites_GPa": 272}, "structures_r2SCAN": {"about": "The atoms are those nearest the guest, in Å from it, with z along the fault's normal.", "cell_ang": [[7.277, -5.145, 0.0], [1.819, 10.291, 0.0], [0.455, -1.286, 22.457]], "at_a_height_of_-1.21_ang": ["Ag 0.000 0.000 0.000", "Mo 1.384 -0.021 2.402", "Mo -0.928 -1.311 -2.261", "Mo 0.925 1.314 -2.260", "Mo -1.387 0.032 2.405", "Mo 2.786 -0.008 0.054", "Mo -2.787 0.009 0.057", "Mo -0.950 2.672 -0.020", "Mo 0.949 -2.672 -0.023", "Mo -1.780 -2.535 -0.021", "Mo 1.777 2.543 -0.021", "Mo -1.791 1.263 -2.204", "Mo 1.792 -1.260 -2.204", "Mo -0.483 -2.588 2.429", "Mo 0.481 2.595 2.430", "Mo 2.264 -2.528 2.397", "Mo -2.265 2.534 2.403", "Mo 3.640 1.285 -2.231", "Mo -3.636 2.580 -0.042", "Mo -3.642 -1.280 -2.233", "Mo 0.000 0.003 -4.462", "Mo 0.013 -3.865 -2.233", "Mo -0.014 3.869 -2.234", "Mo 3.191 2.572 2.400", "Mo -3.188 -2.576 2.403", "Mo 4.106 0.009 2.451", "Mo 0.456 -1.278 4.626", "Mo -0.457 1.281 4.625"], "at_the_reference": ["Ag 0.000 0.000 0.000", "Mo -0.937 2.626 0.005", "Mo 0.934 -2.628 0.003", "Mo 2.790 -0.007 0.001", "Mo 0.932 1.316 -2.280", "Mo 0.931 1.315 2.280", "Mo -2.792 0.002 0.004", "Mo -0.934 -1.318 2.282", "Mo -0.936 -1.321 -2.278", "Mo -1.794 1.268 -2.200", "Mo 1.794 -1.271 -2.201", "Mo -1.795 1.268 2.206", "Mo 1.792 -1.272 2.206", "Mo 1.800 2.544 0.003", "Mo -1.800 -2.548 0.003", "Mo 3.637 -2.574 0.004", "Mo -0.004 3.864 -2.228", "Mo 3.644 1.284 -2.230", "Mo -0.001 -0.002 -4.462", "Mo 3.645 1.283 2.235", "Mo -0.005 3.864 2.233", "Mo -3.646 -1.286 -2.229", "Mo 0.003 -3.867 -2.229", "Mo 0.004 -3.867 2.233", "Mo -3.647 -1.286 2.234", "Mo -0.002 -0.001 4.470"]}, "run_times": ["r²SCAN relaxation of the perfect crystal, in the DFT code (1 atoms): 13 s on 8 vCPUs (AMD EPYC).", "r²SCAN single points of the perfect crystal, in the DFT code (10 atoms): 82 s on 8 vCPUs (AMD EPYC).", "r²SCAN relaxations and single points along a slip, in the DFT code (10 atoms): 1,217 s on 16 vCPUs (AMD EPYC).", "a search of a guest's sites and forms on the learned potential PET-MAD (120 atoms): 30 s on 16 vCPUs (AMD EPYC).", "r²SCAN runs of the wide cell without a guest, in the DFT code, 2 runs (120 atoms): 389 to 1,211 s each on 16 vCPUs (AMD EPYC, Intel Xeon).", "r²SCAN relaxation and single point of a guest at one site, in the DFT code, 5 runs (120 atoms): 1,984 to 2,467 s each on 16 vCPUs (AMD EPYC).", "PBEsol search for the perfect crystal's volume, in the DFT code (1 atoms): 5 s on 8 vCPUs (AMD EPYC).", "PBEsol single points on r²SCAN's structures, in the DFT code, 3 runs (120 atoms): 973 to 1,243 s each on 16 vCPUs (AMD EPYC, Intel Xeon).", "RPBE search for the perfect crystal's volume, in the DFT code (1 atoms): 6 s on 8 vCPUs (AMD EPYC).", "RPBE single points on r²SCAN's structures, in the DFT code, 3 runs (120 atoms): 819 to 980 s each on 16 vCPUs (AMD EPYC)."]}